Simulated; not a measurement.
{"property": "nucleation of a metal on a surface: a small cluster, flat against heaped", "metal": "Sn", "atoms": 3, "substrate": "bare TiC(100)", "series": ["Sn clusters on bare TiC(100), by the number of atoms", "Clusters of 3 atoms on bare TiC(100), by the metal", "Clusters of 3 Sn atoms, by the substrate"], "slab": "The slab was cut from the bulk crystal, with 4 atomic layers. The lowest 2 are held at the bulk's places. Its cell has 104 atoms. ", "method": "Plane-wave PAW DFT, with a dipole correction, a 3×3 k-mesh and 0.15 eV of Gaussian smearing, from which the energies are extrapolated to none. r²SCAN+rVV10 (cutoff 450 eV) chose the structures. RPBE (420 eV) and PBEsol (420 eV) relaxed those again wherever they give a value, with no wider search. All are on r²SCAN+rVV10's lattice. In the DFT code each final energy had a search for lower electronic states with collinear spins, which doesn't try every magnetic order. There is no spin–orbit, zero-point or thermal term, and no vibrations were calculated. The free atom is in each method's lowest state, which needn't be the real atom's.", "search": "The learned potentials PET-MAD-S v1.6.0 and PET-OMat-S v1.0.0 (with D3) and a third one relaxed 370 random, grown and altered starts, and any that split or came within 4.3 Å of its periodic image was dropped. r²SCAN+rVV10 at 450 eV on a 2×2 k-mesh shifted off Γ began to relax 11 of their low structures, and went on with 2, of which 2 had the full settings. A potential also chose some of the relaxations' steps, but every structure here ends on DFT's own forces (at most 0.06 eV/Å, or 0.08 in the other relaxed methods).", "definitions": "A cluster is heaped if an atom sits on top of others, or stands over 1.2 Å above one and clearly further from the slab, so an upright one counts. Any other is called flat, and can be tilted, puckered or even three-dimensional. Either may be a saddle. One under which a bond of the slab has parted counts apart, as reacted. Reactions, alloying and defects weren't searched for. But for their difference, the energies are of the lower of flat and heaped, and a positive binding is a gain.", "known_errors": "This method missed our own marks against measurements. In r²SCAN+rVV10, dimers' binding on metals had a median error of 47% (0.09 eV; always guessing the measured median gives 34%), too strong in 6 of 14, with the right sign in 10 of 11 changes over 0.1 eV. Lone atoms' binding, nearly all on metals, had a median error of 26% (0.53 eV; always guessing the measured median gives 15%), too strong in 21 of 26, with the right sign in 48 of 62 changes over 0.1 eV. Whether the flat cluster of six is the lower gave the observed wetting in 50 of 59 pairs, and wrongly said 'wets' in 9 and 'does not wet' in 0, while guessing that metals alone are wetted gets 50. No nitride, silica or passivated face was among these. A search of twice the effort from another seed, on 25 random pairs of this sort, ended over 0.1 eV lower for 8 of 129 structures and as much higher for 1 (by at most 1.2 eV, or 11% of that one's binding against free atoms). It found 6 forms that the first hadn't, and missed 3. With a denser mesh (and a metal one layer thicker) or a wider sheet, the binding per atom of 12 clusters of four against free atoms moved by at most 0.09 eV (2%). Heaped less flat moved by at most 0.11 eV (10% of its mean size), but for one case whose new search missed the lowest heap, by 2.0 eV.", "doubts": ["Some of these results are doubtful; see the notes after them."], "energies_eV": {"heaped less flat, for the whole cluster (positive if flat is lower)": {"r²SCAN+rVV10": 2.06, "RPBE": 1.71, "PBEsol": 1.99}, "binding per atom, against lone adatoms": {"r²SCAN+rVV10": 0.86, "RPBE": 0.77, "PBEsol": 0.82}, "binding of the last atom, against a lone adatom": {"r²SCAN+rVV10": 1.22, "RPBE": 1.12, "PBEsol": 1.2}, "binding per atom, against free atoms": {"r²SCAN+rVV10": 3.72, "RPBE": 2.92, "PBEsol": 3.87}}, "agreement_on_the_sign": {"heaped less flat, for the whole cluster (positive if flat is lower)": "all 3 methods agree", "binding per atom, against lone adatoms": "all 3 methods agree"}, "structures_in_r²SCAN+rVV10": {"surface_cell_ang": [[11.02, 0.0], [0.0, 11.02]], "flat": {"shape": "planar", "raised_atoms": 0, "distances_between_neighbours_ang": [2.98, 2.98], "each_atom's_nearest_in_the_slab_ang": ["C 2.24", "C 2.22", "C 2.22"], "heights_over_the_clean_slab's_highest_atom_but_H_ang": [2.2, 2.23, 2.23], "largest_move_of_a_slab_atom_but_H_ang": 0.05, "bader_charge_e": 0.66, "atoms'_Hirshfeld_moments_muB": [0.0, 0.0, 0.0], "moment_of_the_cell_muB": 0.0, "work_function_eV": 4.45, "binding_within_the_cluster_lifted_off_and_frozen_eV": 4.81, "binding_of_that_frozen_cluster_to_the_slab_eV": 6.35, "distance_to_its_periodic_image_ang": 7.2, "atoms_from_its_middle_ang": ["Sn -1.45 -0.29 -0.02", "Sn 0.34 2.09 0.01", "Sn 1.12 -1.79 0.01"], "nearest_slab_atoms_ang": ["C 0.21 2.25 -2.20", "C 1.06 -1.99 -2.21", "C -1.51 -0.30 -2.26", "Ti 0.65 0.13 -2.35", "Ti 3.21 -1.57 -2.32", "Ti 2.36 2.69 -2.32", "Ti -1.10 -2.45 -2.31", "Ti -1.96 1.84 -2.31", "Ti -3.64 -0.73 -2.33", "Ti 1.49 -4.14 -2.32", "Ti -0.23 4.39 -2.32"]}, "heaped": {"shape": "planar", "raised_atoms": 1, "distances_between_neighbours_ang": [2.76, 2.76, 3.37], "each_atom's_nearest_in_the_slab_ang": ["C 4.59", "C 2.16", "C 2.16"], "heights_over_the_clean_slab's_highest_atom_but_H_ang": [4.35, 2.17, 2.17], "largest_move_of_a_slab_atom_but_H_ang": 0.06, "bader_charge_e": 0.51, "atoms'_Hirshfeld_moments_muB": [0.0, 0.0, 0.0], "moment_of_the_cell_muB": 0.0, "work_function_eV": 4.01, "binding_within_the_cluster_lifted_off_and_frozen_eV": 5.44, "binding_of_that_frozen_cluster_to_the_slab_eV": 3.67, "distance_to_its_periodic_image_ang": 8.4, "atoms_from_its_middle_ang": ["Sn 0.00 0.00 1.45", "Sn 1.40 -0.93 -0.73", "Sn -1.40 0.94 -0.73"], "nearest_slab_atoms_ang": ["C -1.27 0.84 -2.88", "C 1.27 -0.84 -2.88", "Ti 3.44 -0.42 -3.00", "Ti -3.44 0.42 -3.00", "Ti -1.71 3.01 -3.00", "Ti 1.71 -3.01 -3.00", "Ti 0.88 1.32 -2.99", "Ti -0.88 -1.32 -2.99"]}}, "lone_adatom": {"binding_against_the_free_atom_eV": {"r²SCAN+rVV10": 2.86, "RPBE": 2.16, "PBEsol": 3.05}, "in_r²SCAN+rVV10": {"each_atom's_nearest_in_the_slab_ang": ["C 2.46, C 2.46, Ti 2.76, Ti 2.76"], "heights_over_the_clean_slab's_highest_atom_but_H_ang": [2.09], "largest_move_of_a_slab_atom_but_H_ang": 0.15, "bader_charge_e": 0.39, "atoms'_Hirshfeld_moments_muB": [0.3], "moment_of_the_cell_muB": 0.6, "work_function_eV": 4.38}}, "free_atom's_unpaired_electrons": {"r²SCAN+rVV10": 2.0, "RPBE": 2.0, "PBEsol": 2.0}, "clean_slab_in_r²SCAN+rVV10": {"work_function_eV": 4.5}, "other_runs": "Those of the lone adatom, the clean slab and the other references are in this pair's record of two atoms, and each smaller cluster's in its own.", "notes_on_the_results": {"doubts": ["The program questioned the state or energy of the free atom in PBEsol (fractionally_occupied_shell)."]}, "run_times": ["relaxations with a learned potential, and not DFT, 3 runs (107 atoms): 1 to 14 s each on one shared H100.", "search for a cluster's structures on the learned potential PET-MAD-S v1.6.0 (107 atoms): 708 s on 8 vCPUs (AMD EPYC).", "search for a cluster's structures on the learned potential PET-OMat-S v1.0.0 (107 atoms): 251 s on 8 vCPUs (Intel Xeon).", "r²SCAN+rVV10 points of a first look at a cluster, in the DFT code, 5 runs (107 atoms): 10 to 11 s each on one H100.", "r²SCAN+rVV10 points of a first look at a cluster (first steps chosen on PET-MAD-S v1.6.0, corrected to them), in the DFT code, 2 runs (107 atoms): 18 to 20 s each on one H100.", "r²SCAN+rVV10 points of a first look at a cluster (first steps chosen on PET-OMat-S v1.0.0, corrected to them), in the DFT code, 4 runs (107 atoms): 16 to 21 s each on one H100.", "r²SCAN+rVV10 points that relax a cluster, with the search for lower states (first steps chosen on PET-MAD-S v1.6.0, corrected to them), in the DFT code (107 atoms): 39 s on one H100.", "r²SCAN+rVV10 points that relax a cluster, with the search for lower states, in the DFT code (107 atoms): 31 s on one H100.", "RPBE points that relax a cluster, with the search for lower states (first steps chosen on PET-MAD-S v1.6.0, corrected to them), in the DFT code (107 atoms): 29 s on one H100.", "PBEsol points that relax a cluster, with the search for lower states (first steps chosen on PET-MAD-S v1.6.0, corrected to them), in the DFT code (107 atoms): 31 s on one H100.", "r²SCAN+rVV10 single points of a cluster lifted off its slab, with the search for lower states, in the DFT code, 2 runs (3 atoms): 9 to 10 s each on one H100.", "RPBE points that relax a cluster, with the search for lower states, in the DFT code (107 atoms): 23 s on one H100.", "PBEsol points that relax a cluster, with the search for lower states, in the DFT code (107 atoms): 23 s on one H100."]}